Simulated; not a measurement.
{"property": "nucleation of a metal on a surface: a small cluster", "metal": "Rh", "atoms": 2, "substrate": "Si(100)-(2×1), with one Cl on each dimer atom", "series": ["Rh clusters on Si(100)-(2×1), with one Cl on each dimer atom, by the number of atoms", "Clusters of 2 atoms on Si(100)-(2×1), with one Cl on each dimer atom, by the metal", "Clusters of 2 Rh atoms, by the substrate"], "slab": "The slab was cut from the bulk crystal, with 7 atomic layers and an H-capped back. The lowest 2 layers and their H are held. Its cell has 80 atoms.", "method": "Plane-wave PAW DFT, with a dipole correction, a 2×2 k-mesh shifted off Γ and 0.03 eV of Gaussian smearing, from which the energies are extrapolated to none. r²SCAN+rVV10 (cutoff 510 eV) chose the structures. PBEsol (510 eV) and rev-vdW-DF2 (510 eV) relaxed those again wherever they give a value, with no wider search. All are on r²SCAN+rVV10's lattice. HSE06+D3(BJ) (510 eV) gives single points on r²SCAN+rVV10's structures. In the DFT code each final energy had a search for lower electronic states with collinear spins, which doesn't try every magnetic order. There is no spin–orbit, zero-point or thermal term, and no vibrations were calculated. The free atom is in each method's lowest state, which needn't be the real atom's.", "search": "The learned potentials PET-MAD-S v1.6.0 and PET-OMat-S v1.0.0 (with D3) and a third one relaxed 430 random, grown and altered starts, and any that split or came within 4.3 Å of its periodic image was dropped. r²SCAN+rVV10 at 450 eV on a 1×1 k-mesh shifted off Γ began to relax 8 of their low structures, and went on with 3, of which 2 had the full settings. A potential also chose some of the relaxations' steps, but every structure here ends on DFT's own forces (at most 0.06 eV/Å, or 0.08 in the other relaxed methods).", "definitions": "On the learned potentials most of this metal's clusters break bonds of this surface, so flat and heaped ones aren't compared. The energies are of the lowest structure that was met by relaxing clusters onto the surface, and include any reaction, so the binding against free atoms is only a lower bound. A positive binding is a gain.", "known_errors": "This method missed our own marks against measurements. In r²SCAN+rVV10, dimers' binding on metals had a median error of 47% (0.09 eV; always guessing the measured median gives 34%), too strong in 6 of 14, with the right sign in 10 of 11 changes over 0.1 eV. Lone atoms' binding, nearly all on metals, had a median error of 26% (0.53 eV; always guessing the measured median gives 15%), too strong in 21 of 26, with the right sign in 48 of 62 changes over 0.1 eV. Whether the flat cluster of six is the lower gave the observed wetting in 50 of 59 pairs, and wrongly said 'wets' in 9 and 'does not wet' in 0, while guessing that metals alone are wetted gets 50. No nitride, silica or passivated face was among these. A search of twice the effort from another seed, on 5 random pairs of this sort, ended over 0.1 eV lower for 3 of 10 structures and as much higher for 1 (by at most 0.6 eV, or 4% of that one's binding against free atoms).", "doubts": ["Some of these results are doubtful; see the notes after them."], "energies_eV": {"binding per atom, against lone adatoms": {"r²SCAN+rVV10": 0.31, "PBEsol": 0.22, "rev-vdW-DF2": 0.27, "HSE06+D3(BJ)": 0.3}, "energy per atom over the bulk metal": {"r²SCAN+rVV10": 0.53, "PBEsol": 0.35, "rev-vdW-DF2": 0.63}, "binding per atom, against free atoms": {"r²SCAN+rVV10": 5.26, "PBEsol": 6.33, "rev-vdW-DF2": 5.48, "HSE06+D3(BJ)": 4.77}}, "agreement_on_the_sign": {"binding per atom, against lone adatoms": "all 4 methods agree"}, "structures_in_r²SCAN+rVV10": {"surface_cell_ang": [[10.87, 0.0], [0.0, 10.87]], "lowest": {"shape": "a line", "distances_between_neighbours_ang": [2.7], "each_atom's_nearest_in_the_slab_ang": ["Si 2.30, Si 2.34, Si 2.35, Si 2.45, Si 2.49", "Si 2.29, Si 2.31, Si 2.32, Si 2.47, Si 2.50, Si 2.58"], "heights_over_the_clean_slab's_highest_atom_but_H_ang": [-2.23, -3.32], "slab_bonds_parted": {"Si–Si": 3}, "largest_move_of_a_slab_atom_but_H_ang": 0.98, "atoms'_Hirshfeld_moments_muB": [0.0, 0.0], "moment_of_the_cell_muB": 0.0, "highest_filled_and_lowest_empty_level_on_the_mesh_from_the_vacuum_eV": [-5.8, -5.08], "binding_within_the_cluster_lifted_off_and_frozen_eV": 1.85, "binding_of_that_frozen_cluster_to_the_slab_eV": 8.67, "distance_to_its_periodic_image_ang": 9.3, "atoms_from_its_middle_ang": ["Rh -0.87 -0.88 0.55", "Rh 0.87 0.88 -0.55"], "nearest_slab_atoms_ang": ["Si 2.12 2.21 -1.92", "Si -0.92 -0.38 -1.70", "Si -0.66 1.92 0.84", "Si 1.87 -0.53 1.01", "Si -1.09 -3.14 1.08", "Si -3.18 -1.01 0.97", "Si 0.96 -2.48 0.27", "Si -2.45 0.90 -0.21", "Si 3.35 0.78 -0.31", "Si 0.66 3.45 -0.37", "Si 0.63 0.80 -3.13"]}}, "states_in_HSE06+D3(BJ)": {"lowest": {"moment_of_the_cell_muB": 0.0, "highest_filled_and_lowest_empty_level_on_the_mesh_from_the_vacuum_eV": [-6.08, -4.97]}, "clean slab": {"band_edges_from_the_vacuum_on_a_2x2_mesh_through_Gamma_eV": [-6.49, -4.8]}}, "lone_adatom": {"binding_against_the_free_atom_eV": {"r²SCAN+rVV10": 4.95, "PBEsol": 6.11, "rev-vdW-DF2": 5.21, "HSE06+D3(BJ)": 4.46}, "in_r²SCAN+rVV10": {"each_atom's_nearest_in_the_slab_ang": ["Si 2.32, Si 2.37, Si 2.37, Si 2.44, Si 2.44, Si 2.56"], "heights_over_the_clean_slab's_highest_atom_but_H_ang": [-3.33], "largest_move_of_a_slab_atom_but_H_ang": 0.24, "bader_charge_e": -0.83, "atoms'_Hirshfeld_moments_muB": [0.0], "moment_of_the_cell_muB": 0.0, "work_function_eV": 5.75}}, "free_atom's_unpaired_electrons": {"r²SCAN+rVV10": 3.0, "PBEsol": 3.0, "rev-vdW-DF2": 3.0, "HSE06+D3(BJ)": 3.0}, "bulk_metal_cohesive_energy_eV": {"r²SCAN+rVV10": 5.79, "PBEsol": 6.67, "rev-vdW-DF2": 6.11}, "clean_slab_in_r²SCAN+rVV10": {"band_edges_from_the_vacuum_on_a_2x2_mesh_through_Gamma_eV": [-6.15, -4.9]}, "notes_on_the_results": {"doubts": ["The lone adatom lies 3.3 Å below the slab's highest atom but H, and so in the surface or a hollow of it.", "An atom of the lowest cluster lies 3.3 Å below the slab's highest atom but H, and so in the surface or a hollow of it.", "The cluster that the energies use lies wholly beneath the slab's top layer, so they say nothing of how the metal binds to this surface or wets it.", "On the learned potentials, bonds of the slab parted under 88% of the clusters of four that were let down on it. Such structures are many, so a lower one may well have been missed, for the lone adatom too."]}, "run_times": ["relaxations with a learned potential, and not DFT, 3 runs (81 to 82 atoms): 9 to 19 s each on one shared H100.", "search for a cluster's structures on the learned potential PET-MAD-S v1.6.0, 2 runs (81 to 82 atoms): 264 to 1,304 s each on 8 vCPUs (AMD EPYC).", "search for a cluster's structures on the learned potential PET-OMat-S v1.0.0, 2 runs (81 to 82 atoms): 266 to 617 s each on 8 vCPUs (AMD EPYC, Intel Xeon).", "r²SCAN+rVV10 points of a first look at a cluster, in the DFT code, 11 runs (81 to 82 atoms): 69 to 303 s each on 8 vCPUs (AMD EPYC, AMD EPYC 9755, Intel Xeon).", "r²SCAN+rVV10 points of a first look at a cluster (first steps chosen on PET-MAD-S v1.6.0, corrected to them), in the DFT code, 2 runs (81 to 82 atoms): 166 to 247 s each on 8 vCPUs (AMD EPYC 9755, Intel Xeon).", "r²SCAN+rVV10 points of a first look at a cluster (first steps chosen on PET-OMat-S v1.0.0, corrected to them), in the DFT code, 3 runs (81 to 82 atoms): 120 to 220 s each on 8 vCPUs (AMD EPYC 9755, Intel Xeon).", "r²SCAN+rVV10 points that relax a cluster (first steps chosen on PET-MAD-S v1.6.0, corrected to them), in the DFT code (82 atoms): 71 s on 8 vCPUs (Intel Xeon).", "r²SCAN+rVV10 points that relax a cluster, in the DFT code (82 atoms): 57 s on 8 vCPUs (Intel Xeon).", "r²SCAN+rVV10 points that relax a cluster (first steps chosen on PET-OMat-S v1.0.0, corrected to them), in the DFT code, 2 runs (81 to 82 atoms): 61 to 117 s each on 8 vCPUs (AMD EPYC 9755).", "r²SCAN+rVV10 points that relax a cluster, with the search for lower states (first steps chosen on PET-MAD-S v1.6.0, corrected to them), in the DFT code (82 atoms): 197 s on 16 vCPUs (AMD EPYC).", "r²SCAN+rVV10 points that relax a cluster, with the search for lower states, in the DFT code, 2 runs (81 to 82 atoms): 271 to 515 s each on 16 vCPUs (Intel Xeon, Intel Xeon 6975P-C).", "PBEsol points that relax a cluster, with the search for lower states (first steps chosen on PET-MAD-S v1.6.0, corrected to them), in the DFT code (82 atoms): 116 s on 16 vCPUs (AMD EPYC 9755).", "rev-vdW-DF2 points that relax a cluster, with the search for lower states (first steps chosen on PET-MAD-S v1.6.0, corrected to them), in the DFT code (82 atoms): 217 s on 16 vCPUs (AMD EPYC 9755).", "HSE06+D3(BJ) single point of a cluster on its slab, with the search for lower states, in the DFT code (82 atoms): 33 s on one H100.", "r²SCAN+rVV10 single points of a cluster lifted off its slab, with the search for lower states, in the DFT code (2 atoms): 339 s on 8 vCPUs (AMD EPYC 9755).", "r²SCAN+rVV10 relaxation of a clean slab (80 atoms): 126 s on 16 vCPUs (Intel Xeon).", "test of whether clusters break a slab's bonds, on the learned potential PET-MAD-S v1.6.0 (84 atoms): 233 s on 4 vCPUs (AMD EPYC).", "test of whether clusters break a slab's bonds, on the learned potential PET-OMat-S v1.0.0 (84 atoms): 183 s on 4 vCPUs (AMD EPYC).", "drawing of a cluster's random starts, 5 runs (81 to 83 atoms): 3 to 5 s each on 4 vCPUs (AMD EPYC).", "r²SCAN+rVV10 points that relax a cluster, with the search for lower states (first steps chosen on PET-OMat-S v1.0.0, corrected to them), in the DFT code (81 atoms): 1,159 s on 16 vCPUs (AMD EPYC).", "PBEsol relaxation of a clean slab, 2 runs (80 atoms): 32 to 196 s each on 16 vCPUs (Intel Xeon, Intel Xeon 6975P-C).", "PBEsol points that relax a cluster, with the search for lower states (first steps chosen on PET-OMat-S v1.0.0, corrected to them), in the DFT code (81 atoms): 160 s on 16 vCPUs (AMD EPYC 9755).", "rev-vdW-DF2 relaxation of a clean slab, 2 runs (80 atoms): 44 to 143 s each on 16 vCPUs (AMD EPYC 9755, Intel Xeon).", "rev-vdW-DF2 points that relax a cluster, with the search for lower states (first steps chosen on PET-OMat-S v1.0.0, corrected to them), in the DFT code (81 atoms): 125 s on 16 vCPUs (Intel Xeon 6975P-C).", "HSE06+D3(BJ) single point of a cluster on its slab, with the search for lower states, in the DFT code (81 atoms): 1,047 s on 32 vCPUs (AMD EPYC 9755).", "r²SCAN+rVV10 single point of a clean slab, with the search for lower states, in the DFT code (80 atoms): 89 s on 16 vCPUs (Intel Xeon 6975P-C).", "r²SCAN+rVV10 states of a free atom in the DFT code (1 atoms): 51 s on 8 vCPUs (AMD EPYC).", "r²SCAN+rVV10 relaxation of a bulk metal in the DFT code (1 atoms): 11 s on 8 vCPUs (AMD EPYC).", "r²SCAN+rVV10 single point of a clean slab, for its band edges, in the DFT code (80 atoms): 20 s on 32 vCPUs (AMD EPYC).", "PBEsol single point of a clean slab, with the search for lower states, in the DFT code (80 atoms): 74 s on 16 vCPUs (Intel Xeon).", "PBEsol states of a free atom in the DFT code (1 atoms): 18 s on 8 vCPUs (AMD EPYC).", "PBEsol relaxation of a bulk metal in the DFT code (1 atoms): 8 s on 8 vCPUs (AMD EPYC).", "rev-vdW-DF2 single point of a clean slab, with the search for lower states, in the DFT code (80 atoms): 73 s on 16 vCPUs (AMD EPYC).", "rev-vdW-DF2 states of a free atom in the DFT code (1 atoms): 38 s on 8 vCPUs (AMD EPYC).", "rev-vdW-DF2 relaxation of a bulk metal in the DFT code (1 atoms): 8 s on 8 vCPUs (AMD EPYC).", "HSE06+D3(BJ) single point of a clean slab, with the search for lower states, in the DFT code (80 atoms): 301 s on 32 vCPUs (AMD EPYC).", "HSE06+D3(BJ) states of a free atom in the DFT code (1 atoms): 57 s on 8 vCPUs (AMD EPYC).", "HSE06+D3(BJ) single point of a clean slab, for its band edges, in the DFT code (80 atoms): 39 s on 32 vCPUs (AMD EPYC 9755)."]}